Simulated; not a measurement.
{"material": "Fm-3m HfO₂(110) on P-1 HfZrO₄(001) [baddeleyite (001)]", "family": "junctions of semiconductors and insulators", "design": {"substrate": "HfZrO4", "film": "HfO2 Fm-3m", "fit": 1}, "method": "One abrupt interface between two stoichiometric slabs in vacuum, at 0 K, with the film strained to the substrate. Indices are on the axes of each space group's standard setting. Each crystal was relaxed beforehand in r²SCAN+rVV10 in VASP. The learned potential PET-MAD ranked its faces and endings, and with D3 chose the arrangement, and but for magnetic metals and some other magnets set the film's thinning and inner displacements and each slab's far face, which DFT holds as they are. r²SCAN+rVV10 in our DFT code (PAW, 480 eV, dipole correction) relaxed up to 6 Å on each side of the interface, and the same atoms of each slab alone, for up to three pairs of endings. The values are those of the pair with the highest work of separation less the cost of its two cuts, which is the potential's less what the bare slabs gain in DFT. Band edges are those of the unstrained bulk crystals in HSE06, plus any spin–orbit shift from r²SCAN in VASP, lined up by the atoms' potentials in each slab's middle, and followed to the interface along any field there.", "check_against_measurements": {"summary": "The valence offsets were compared with published measurements on 103 pairs, whatever face was measured, and the conduction offsets on 40, many of them derived from measured gaps. They were 0.91 and 0.93 eV off (root mean square). Half of the valence offsets were within 0.38 eV, but 19 missed by over 1 eV, and the worst by 3.9 eV. Sorted afterwards, those with a face that is said to be made neutral by a partly filled plane, or with a warning of a field, did no better than predicting no change, and those with a gap of over 6 eV were about 1.2 eV off. The work and the dipole are unchecked. About a fifth of the library was added after this comparison: most of its magnets, ordered alloys and semimetals, every crystal of over 24 atoms, and those with Pr, Nd or a noble gas.", "properties": {"valence offset": {"bar": "missed, with a mean error in a change of 0.92 eV, against a bar of 0.35 and 1.76 for predicting no change", "least_change_taken_as_resolved": "0.95 eV"}, "conduction offset": {"bar": "missed, with a mean error in a change of 0.70 eV, against a bar of 0.35 and 1.42 for predicting no change", "least_change_taken_as_resolved": "0.95 eV"}}}, "known_limit": "Our DFT code often warns that a k-mesh, which is shifted off Γ, lacks the crystal's symmetry. For 107 bulk crystals with that warning, the HSE06 gaps were within 0.1 eV of VASP's. Its effect on the slabs is untested.", "warnings": ["HfZrO₄ is a small ordered cell, which stands for a crystal whose mixed atoms are usually disordered. Its gap and band edges may differ from a random one's by a few tenths of an eV.", "Nothing tests how far the two crystals would react in time, or whether this interface could be grown. Other faces, endings or oxygen contents can give very different values."], "caution": "Some of these results are doubtful; see the notes after them.", "substrate": {"formula": "HfZrO4", "space_group": "P-1", "lattice_lengths_A": [5.118, 5.194, 5.295], "face": "(001)", "cells_in_the_ending": 1, "outer_planes_before_relaxing": "O, ZrO at 0.8 Å, HfO at 1.6 Å, O₂ at 2.5 Å (the cut goes through a plane of O₂, and leaves it partly filled, with O)", "on_the_relaxed_bare_face": "each element's outermost atom lies at a depth of 0.0 Å for O, 0.9 Å for Zr and 1.3 Å for Hf", "hse06_gap_eV": 5.37, "r2scan_rvv10_gap_without_spin_orbit_coupling_eV": 4.29, "spin_orbit_coupling_included": true, "bare_ionisation_energy_eV": 8.51, "bare_electron_affinity_eV": 3.14}, "film": {"formula": "HfO2", "space_group": "Fm-3m", "lattice_lengths_A": [5.038, 5.038, 5.038], "face": "(110)", "cells_in_the_ending": 1, "outer_planes_before_relaxing": "HfO₂, HfO₂ at 1.8 Å", "on_the_relaxed_bare_face": "each element's outermost atom lies at a depth of 0.0 Å for O and 0.4 Å for Hf", "note": "The lattice lengths are the unstrained crystal's, and the bare levels the strained film's.", "hse06_gap_eV": 5.43, "r2scan_rvv10_gap_without_spin_orbit_coupling_eV": 4.29, "spin_orbit_coupling_included": true, "bare_ionisation_energy_eV": 7.06, "bare_electron_affinity_eV": 1.63}, "fit": "3 cells of HfO₂(110) on 2 of HfZrO₄(001), with [001] along [100], in 53.2 Å² and 195 atoms; the film is strained by +1.6% and −2.8% in the plane and +1.6% along its normal", "values": {"valence_offset_eV": 0.17, "conduction_offset_eV": 0.24, "work_of_separation_J_per_m2": 2.01, "shortest_distance_across_A": 1.93, "interface_dipole_eV": -1.27, "alignment": "staggered (type II), with the lower conduction edge in HfZrO₄ and the higher valence edge in HfO₂"}, "standard_errors": {}, "definitions": {"valence_offset_eV": "The film's valence edge less the substrate's.", "conduction_offset_eV": "The film's conduction edge less the substrate's.", "work_of_separation_J_per_m2": "The energy to part the interface into two relaxed slabs, with the film still strained.", "shortest_distance_across_A": "The shortest distance between an atom of the substrate and one of the film.", "interface_dipole_eV": "How far joining raises the film's levels against the substrate's, from where a common vacuum level puts them."}, "search": ["the learned potential PET-MAD, with D3's dispersion, relaxed 32 placings of 2 pairs of endings, and has a work of separation of 2.00 J/m² for this one", "HfZrO₄ ends, before relaxing and in one cell of its face, in O, ZrO at 0.8 Å, HfO at 1.6 Å, O₂ at 2.5 Å (the cut goes through a plane of O₂, and leaves it partly filled, with O)", "HfO₂ ends, before relaxing and in one cell of its face, in HfO₂, HfO₂ at 1.8 Å", "HfZrO₄'s indices are on its ordered cell's axes, and its (001) is the (001) face of its parent baddeleyite"], "other_endings": ["in the same DFT with HfZrO₄ ending in O, HfO at 0.8 Å, ZrO at 1.5 Å, O₂ at 2.5 Å (the cut goes through a plane of O₂, and leaves it partly filled, with O), which ranks 0.13 J/m² behind: valence offset +0.24 eV, conduction offset +0.30 eV, dipole −1.06 eV and work of separation 1.94 J/m², with a bare ionisation energy of 8.36 eV for HfZrO₄ and O–Hf nearest across (its joined cell's furthest atom, of O, moved 2.00 Å; less sure, for a rearranged joined cell and the start of a reaction or of mixing)"], "bonding": "shortest distance across 1.93 Å (O–Zr, the film's atom first); contacts within 1.17 times their covalent radii and 0.7 Å of both atoms' shortest: O–Zr 3.8 per nm² at 1.93–2.10 Å, Hf–O 5.6 per nm² at 2.06–2.11 Å", "structure": {"cell_A": [[5.118, 0.0, 0.0], [0.025, 10.387, 0.0], [0.0, 0.0, 56.0]], "symbols": "O O Zr Hf O O O O Hf Zr O O O O Zr Hf O O O O Hf Zr O O O O Zr Hf O O O O Hf Zr O O O O Zr Hf O O O O Hf Zr O O O O Zr Hf O O O O Hf Zr O O O O Zr Hf O O O O Hf Zr O O O O Zr Hf O O O O Hf Zr O O O O Zr Hf O O O O Hf Zr O O Hf O O Hf O O Hf O O Hf O O Hf O O Hf O O Hf O O Hf O O Hf O O Hf O O Hf O O Hf O O Hf O O Hf O O Hf O O Hf O O Hf O O Hf O O Hf O O Hf O O Hf O O Hf O O Hf O O Hf O O Hf O O Hf O O Hf O O Hf O O Hf O O Hf O O Hf O O Hf O O Hf O O", "substrate_atoms": 96, "positions_from_the_learned_potential_A": [[2.81, 3.72, 7.59], [5.11, 1.07, 7.93], [1.57, 5.01, 8.49], [3.94, 2.48, 8.77], [0.36, 3.68, 9.25], [2.36, 1.36, 9.66], [2.75, 4.0, 10.16], [4.69, 1.72, 10.7], [1.27, 2.86, 11.07], [3.51, 0.26, 11.45], [0.07, 4.31, 11.82], [1.92, 1.36, 12.41], [2.39, 3.86, 12.72], [4.22, 0.89, 13.41], [0.84, 5.0, 13.68], [3.05, 2.41, 14.11], [4.78, 3.48, 14.39], [1.48, 1.3, 15.09], [1.98, 3.94, 15.31], [3.81, 1.76, 16.01], [0.41, 2.83, 16.29], [2.62, 0.24, 16.72], [4.36, 4.34, 16.99], [1.04, 1.37, 17.7], [1.56, 3.86, 17.92], [3.35, 0.88, 18.63], [5.09, 4.99, 18.91], [2.19, 2.4, 19.34], [3.91, 3.47, 19.61], [0.62, 1.28, 20.32], [1.12, 3.93, 20.53], [2.94, 1.75, 21.24], [4.67, 2.82, 21.51], [1.76, 0.23, 21.94], [3.5, 4.33, 22.22], [0.19, 1.34, 22.91], [0.69, 3.83, 23.17], [2.52, 0.9, 23.87], [4.23, 4.96, 24.15], [1.35, 2.42, 24.61], [3.07, 3.5, 24.94], [4.94, 1.28, 25.49], [0.36, 3.94, 25.82], [2.1, 1.79, 26.59], [3.9, 2.69, 26.76], [1.02, 0.09, 27.22], [4.03, 4.34, 27.93], [4.78, 1.43, 28.04], [2.82, 8.91, 7.59], [5.12, 6.27, 7.93], [1.58, 10.2, 8.49], [3.95, 7.67, 8.77], [0.37, 8.87, 9.25], [2.37, 6.55, 9.66], [2.76, 9.19, 10.16], [4.7, 6.92, 10.7], [1.28, 8.05, 11.07], [3.52, 5.45, 11.45], [0.08, 9.5, 11.82], [1.93, 6.55, 12.41], [2.41, 9.05, 12.72], [4.23, 6.09, 13.41], [0.85, 10.19, 13.68], [3.06, 7.6, 14.11], [4.79, 8.67, 14.39], [1.5, 6.49, 15.09], [1.99, 9.14, 15.31], [3.82, 6.95, 16.01], [0.43, 8.02, 16.29], [2.64, 5.43, 16.72], [4.38, 9.54, 16.99], [1.06, 6.56, 17.7], [1.57, 9.05, 17.92], [3.37, 6.08, 18.63], [5.11, 10.18, 18.91], [2.2, 7.59, 19.34], [3.93, 8.66, 19.61], [0.63, 6.48, 20.32], [1.13, 9.13, 20.53], [2.96, 6.94, 21.24], [4.68, 8.01, 21.51], [1.77, 5.42, 21.94], [3.51, 9.53, 22.22], [0.19, 6.53, 22.91], [0.69, 9.03, 23.16], [2.48, 6.04, 23.84], [4.25, 10.19, 24.13], [1.27, 7.52, 24.54], [3.0, 8.63, 24.72], [4.78, 6.48, 25.49], [0.25, 9.1, 25.82], [2.05, 6.79, 26.45], [3.63, 8.02, 26.6], [0.63, 5.53, 27.32], [2.83, 9.6, 27.38], [4.78, 7.26, 28.08], [4.11, 4.34, 48.03], [0.28, 2.61, 48.32], [2.96, 2.61, 48.41], [1.6, 2.61, 46.76], [2.74, 4.34, 46.53], [0.21, 0.88, 46.41], [4.81, 0.88, 44.39], [1.17, 2.61, 44.62], [3.73, 2.62, 44.46], [2.23, 2.61, 42.71], [3.52, 0.88, 42.71], [0.94, 4.35, 42.71], [4.79, 0.88, 40.91], [0.97, 2.61, 40.91], [3.49, 2.62, 40.9], [2.23, 2.61, 39.1], [3.52, 0.88, 39.1], [0.93, 0.88, 39.1], [4.79, 0.88, 37.29], [0.97, 2.61, 37.29], [3.49, 2.62, 37.29], [2.23, 2.61, 35.48], [3.52, 0.88, 35.48], [0.93, 0.88, 35.48], [4.79, 0.92, 33.64], [1.14, 2.57, 33.53], [3.75, 2.63, 33.83], [2.04, 2.62, 31.57], [3.37, 0.99, 31.93], [0.79, 0.59, 31.68], [4.55, 0.91, 30.04], [0.63, 2.59, 30.2], [3.24, 2.54, 29.88], [4.12, 7.81, 48.03], [0.29, 6.07, 48.32], [2.96, 6.08, 48.41], [1.61, 6.07, 46.76], [2.75, 7.8, 46.53], [0.22, 4.35, 46.41], [4.82, 4.34, 44.39], [1.18, 6.08, 44.62], [3.74, 6.08, 44.46], [2.24, 6.08, 42.71], [3.53, 4.34, 42.71], [0.95, 7.81, 42.71], [4.79, 4.35, 40.91], [0.98, 6.08, 40.91], [3.5, 6.08, 40.9], [2.24, 6.08, 39.1], [3.53, 4.34, 39.1], [0.94, 4.35, 39.1], [4.79, 4.35, 37.29], [0.98, 6.08, 37.29], [3.5, 6.08, 37.29], [2.24, 6.08, 35.48], [3.53, 4.34, 35.48], [0.94, 4.35, 35.48], [4.85, 4.31, 33.62], [1.07, 6.24, 33.62], [3.57, 6.01, 33.63], [2.38, 6.06, 31.85], [3.4, 4.2, 31.85], [0.84, 4.57, 31.78], [4.54, 4.25, 29.99], [1.09, 5.17, 29.15], [3.68, 6.15, 30.22], [4.1, 0.88, 48.03], [0.3, 9.54, 48.32], [2.97, 9.54, 48.41], [1.62, 9.54, 46.76], [2.74, 0.88, 46.53], [0.23, 7.81, 46.41], [4.82, 7.81, 44.39], [1.19, 9.54, 44.62], [3.75, 9.54, 44.46], [2.25, 9.54, 42.71], [3.54, 7.81, 42.71], [0.93, 0.88, 42.71], [4.8, 7.81, 40.91], [0.99, 9.54, 40.91], [3.51, 9.54, 40.9], [2.25, 9.54, 39.1], [3.54, 7.81, 39.1], [0.95, 7.81, 39.1], [4.8, 7.81, 37.29], [0.99, 9.54, 37.29], [3.51, 9.54, 37.29], [2.25, 9.54, 35.48], [3.54, 7.81, 35.48], [0.95, 7.81, 35.48], [4.78, 7.79, 33.78], [1.03, 9.4, 33.63], [3.55, 9.59, 33.71], [2.35, 9.54, 31.95], [3.68, 7.86, 32.0], [1.18, 7.78, 31.26], [4.69, 7.98, 30.02], [0.56, 9.7, 29.1], [3.39, 9.54, 30.16]], "relaxed_positions_A": [[2.81, 3.72, 7.59], [5.11, 1.07, 7.93], [1.57, 5.01, 8.49], [3.94, 2.48, 8.77], [0.36, 3.68, 9.25], [2.36, 1.36, 9.66], [2.75, 4.0, 10.16], [4.69, 1.72, 10.7], [1.27, 2.86, 11.07], [3.51, 0.26, 11.45], [0.07, 4.31, 11.82], [1.92, 1.36, 12.41], [2.39, 3.86, 12.72], [4.22, 0.89, 13.41], [0.84, 5.0, 13.68], [3.05, 2.41, 14.11], [4.78, 3.48, 14.39], [1.48, 1.3, 15.09], [1.98, 3.94, 15.31], [3.81, 1.76, 16.01], [0.41, 2.83, 16.29], [2.62, 0.24, 16.72], [4.36, 4.34, 16.99], [1.04, 1.37, 17.7], [1.56, 3.86, 17.92], [3.35, 0.88, 18.63], [5.09, 4.99, 18.91], [2.19, 2.4, 19.34], [3.91, 3.47, 19.61], [0.62, 1.28, 20.32], [1.12, 3.93, 20.53], [2.94, 1.75, 21.24], [4.67, 2.82, 21.51], [1.76, 0.23, 21.94], [3.5, 4.33, 22.22], [0.19, 1.34, 22.92], [0.69, 3.83, 23.16], [2.52, 0.9, 23.88], [4.23, 4.96, 24.15], [1.35, 2.42, 24.61], [3.07, 3.5, 24.94], [4.94, 1.27, 25.49], [0.37, 3.94, 25.82], [2.11, 1.78, 26.59], [3.91, 2.69, 26.75], [1.02, 0.09, 27.21], [4.03, 4.34, 27.93], [4.79, 1.45, 28.04], [2.82, 8.91, 7.59], [5.12, 6.27, 7.93], [1.58, 10.2, 8.49], [3.95, 7.67, 8.77], [0.37, 8.87, 9.25], [2.37, 6.55, 9.66], [2.76, 9.19, 10.16], [4.7, 6.92, 10.7], [1.28, 8.05, 11.07], [3.52, 5.45, 11.45], [0.08, 9.5, 11.82], [1.93, 6.55, 12.41], [2.41, 9.05, 12.72], [4.23, 6.09, 13.41], [0.85, 10.19, 13.68], [3.06, 7.6, 14.11], [4.79, 8.67, 14.39], [1.5, 6.49, 15.09], [1.99, 9.14, 15.31], [3.82, 6.95, 16.01], [0.43, 8.02, 16.29], [2.64, 5.43, 16.72], [4.38, 9.54, 16.99], [1.06, 6.56, 17.7], [1.57, 9.05, 17.92], [3.37, 6.08, 18.63], [5.11, 10.18, 18.91], [2.2, 7.59, 19.34], [3.93, 8.66, 19.61], [0.63, 6.48, 20.32], [1.13, 9.13, 20.53], [2.96, 6.94, 21.24], [4.68, 8.01, 21.51], [1.77, 5.42, 21.94], [3.51, 9.53, 22.22], [0.18, 6.53, 22.92], [0.69, 9.03, 23.16], [2.48, 6.04, 23.84], [4.25, 10.19, 24.13], [1.27, 7.52, 24.53], [3.0, 8.64, 24.72], [4.78, 6.48, 25.49], [0.25, 9.1, 25.81], [2.06, 6.79, 26.46], [3.63, 8.02, 26.59], [0.63, 5.54, 27.31], [2.83, 9.6, 27.38], [4.78, 7.26, 28.08], [4.12, 4.34, 48.02], [0.29, 2.61, 48.32], [2.96, 2.61, 48.41], [1.61, 2.61, 46.76], [2.75, 4.34, 46.53], [0.22, 0.88, 46.41], [4.81, 0.88, 44.39], [1.18, 2.61, 44.62], [3.74, 2.62, 44.46], [2.24, 2.62, 42.71], [3.53, 0.88, 42.71], [0.94, 4.35, 42.71], [4.79, 0.88, 40.9], [0.97, 2.61, 40.9], [3.5, 2.62, 40.9], [2.24, 2.62, 39.09], [3.53, 0.88, 39.09], [0.94, 0.89, 39.09], [4.79, 0.88, 37.28], [0.97, 2.61, 37.28], [3.5, 2.62, 37.28], [2.24, 2.62, 35.48], [3.53, 0.88, 35.48], [0.94, 0.89, 35.48], [4.8, 0.92, 33.63], [1.15, 2.57, 33.52], [3.76, 2.63, 33.82], [2.05, 2.62, 31.56], [3.38, 1.0, 31.93], [0.79, 0.58, 31.68], [4.56, 0.91, 30.03], [0.61, 2.6, 30.22], [3.23, 2.54, 29.86], [4.13, 7.81, 48.02], [0.3, 6.08, 48.32], [2.97, 6.08, 48.41], [1.62, 6.08, 46.76], [2.76, 7.81, 46.53], [0.22, 4.35, 46.41], [4.82, 4.35, 44.39], [1.18, 6.08, 44.62], [3.74, 6.08, 44.46], [2.24, 6.08, 42.71], [3.54, 4.35, 42.71], [0.95, 7.81, 42.71], [4.8, 4.35, 40.9], [0.98, 6.08, 40.9], [3.51, 6.08, 40.9], [2.24, 6.08, 39.09], [3.54, 4.35, 39.09], [0.94, 4.35, 39.09], [4.8, 4.35, 37.28], [0.98, 6.08, 37.28], [3.51, 6.08, 37.28], [2.24, 6.08, 35.48], [3.54, 4.35, 35.48], [0.94, 4.35, 35.48], [4.86, 4.31, 33.6], [1.09, 6.23, 33.63], [3.59, 6.01, 33.63], [2.4, 6.07, 31.85], [3.41, 4.2, 31.85], [0.85, 4.58, 31.78], [4.53, 4.25, 29.98], [1.08, 5.18, 29.15], [3.68, 6.16, 30.22], [4.11, 0.88, 48.02], [0.3, 9.54, 48.32], [2.98, 9.54, 48.41], [1.62, 9.54, 46.76], [2.74, 0.88, 46.53], [0.23, 7.81, 46.41], [4.83, 7.81, 44.39], [1.19, 9.54, 44.62], [3.75, 9.54, 44.46], [2.25, 9.54, 42.71], [3.55, 7.81, 42.71], [0.94, 0.89, 42.71], [4.81, 7.81, 40.9], [0.99, 9.54, 40.9], [3.52, 9.54, 40.9], [2.25, 9.54, 39.09], [3.55, 7.81, 39.09], [0.95, 7.81, 39.09], [4.81, 7.81, 37.28], [0.99, 9.54, 37.28], [3.52, 9.54, 37.28], [2.25, 9.54, 35.48], [3.55, 7.81, 35.48], [0.95, 7.81, 35.48], [4.79, 7.79, 33.77], [1.05, 9.41, 33.64], [3.57, 9.59, 33.71], [2.37, 9.54, 31.95], [3.68, 7.86, 32.0], [1.18, 7.79, 31.27], [4.7, 7.98, 30.01], [0.57, 9.71, 29.11], [3.39, 9.53, 30.16]], "largest_force_eV_per_A": 0.042}, "notes_on_the_results": {"warnings": ["HfZrO₄'s bare levels, and so the dipole, are those of its partly filled plane, and may be far from a real surface's. So may the line-up, where the crystals hardly bond.", "The joined cell has rearranged, moving an atom of O in HfZrO₄ by 1.5 Å and an atom of O in HfO₂ by 1.3 Å, and another search could end elsewhere.", "The crystals have begun to react or mix, and the values include that. These atoms have lost at least half of their shortest bonds to their own crystal, and are bonded to the other: 1 O of HfO₂ (from Hf to Zr).", "Alone, the slab of HfZrO₄ has rearranged, moving an atom of O by 1.5 Å, much as in the joined cell. Its bare levels are that slab's, and the work is measured against it."]}, "run_times": ["structure search with the learned potential PET-MAD and D3 (195 atoms): 537 s on 16 vCPUs (AMD EPYC).", "r²SCAN+rVV10 potentials and edges of a bulk crystal in our DFT code, 2 runs (3 to 12 atoms): 6 to 7 s each on 16 vCPUs (AMD EPYC, Intel Xeon).", "HSE06 band edges of a bulk crystal in our DFT code, 2 runs (3 to 12 atoms): 8 to 9 s each on 16 vCPUs (AMD EPYC, Intel Xeon).", "r²SCAN+rVV10 relaxation of a slab in our DFT code, 5 runs (96 to 195 atoms): 110 to 981 s each on 16 vCPUs (AMD EPYC, Intel Xeon).", "r²SCAN+rVV10 single point of a slab in our DFT code, 5 runs (96 to 195 atoms): 37 to 302 s each on 16 vCPUs (AMD EPYC)."]}